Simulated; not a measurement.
{"reaction": "Ir(acac)(CO) + HBr → IrH(acac)Br(CO)", "what": "Oxidative addition in the gas: the metal inserts into the Br–H bond of HBr.", "abbreviations": {"acac": "acetylacetonate, C5H7O2"}, "about": "One reaction of two uncharged molecules in the gas. The first is a precursor for atomic layer or chemical vapour deposition, a fragment of one or the product of its earlier exchanges, and the other a co-reactant, etchant, by-product or radical that it may meet. Such reactions run where doses overlap, and are only analogues of those on a surface. The reaction was listed by rule, so the same pair may react faster in another way, and its molecules may never have been made. Each is taken as a monomer, though some, such as BH3 and many of Al's, dimerise. Formulas show which atoms are joined, and no multiple bonds.", "method": {"program": "PySCF 2.15.1, in Gaussian basis sets with density fitting. Elements beyond Kr have scalar-relativistic core potentials, and lighter ones no relativity.", "search": "The learned potential OrbMol-v2 searched each molecule's shapes, conformers and spins. It sought the path from random guesses with the bonds half made, and by drawing the free molecules together, and followed each saddle down on both sides. Isomers of one complex are taken to interconvert freely.", "structures": "The lowest few forms of each molecule and the lowest path's saddles were relaxed in ωB97X-D3(BJ), in def2-TZVP with def2-SVP on C and H. So were that path's intermediates, and the reactants' complex and the deepest one where the potential binds them by over 34 kJ/mol, in one whole spin. That functional also gave the harmonic vibrations (by finite differences), the dipoles, the Mayer bond orders and the Hirshfeld charges, whose free atoms are spherical, spin-restricted Hartree–Fock ones.", "energies": "Single points on those structures in def2-TZVPD, with no counterpoise correction. ωB97M-V is the main method, and each molecule has the spin that is lowest in it. Open shells are unrestricted, and so is a singlet saddle, pair's complex or molecule with a partly filled d shell, where ωB97X-D3(BJ) finds that lower. Those states were tested for stability only in that functional, from which the others start. The d⁰ molecules of Cr, Ru and Os were tested too, unless a doubt says otherwise, but are taken as open shells only where all four functionals prefer that by 8 kJ/mol or more, since exact exchange favours it. Other singlet molecules are restricted and untested. r²SCAN has no exact exchange, and usually puts barriers too low. Spin–orbit coupling is left out, but for the levels of free O, OH and halogen atoms, which are from separate first-order PBE0 runs in our DFT code.", "thermal_terms": "Ideal gases at 1 bar, of rigid rotors with unscaled harmonic vibrations, each in one conformer. The entropy of modes under about 100 cm⁻¹ is damped by Grimme's formula. All the methods share these terms.", "rates": "Transition-state theory from the free reactants over each saddle, with Eckart's tunnelling. That is in series with their meeting, as hard spheres 5 Å across, and with the products' parting, by detailed balance with such a meeting (or for a single product, with its falling apart at kT/h). They're forward rates, in the limit of high pressure, with any complex in a steady state. An error of 10 kJ/mol changes one eightfold at 300 °C. The shared entropies' error can be tenfold too, and isn't in the spread."}, "known_errors": ["Against measurements on small molecules, ωB97M-V missed three of our five marks. Its reaction enthalpies are off by 7 kJ/mol on average (8%) in 27 cases with no transition metal, which passed, and by 20 (24%) in 14 with one, which missed. Its 16 rates of abstraction are off threefold on average, which passed. Its 12 other rates are off twentyfold, and their changes between like cases by 106%, which missed. The worst are its only two of transition metals: Ti(NMe2)4 with NH3 is ten million times too slow, for no known reason, and Fe(CO)4 with H2, which changes spin, 20,000 times too fast. Its 20 activation energies are off by 7 kJ/mol (42%), which missed. In that order CCSD(T), which lacks that Ti case, is off by 6%, 16%, elevenfold, eightfold and 21%. Four more cases have no calculated rate. Nearly all the rates are of silanes and germanes, and none is of Mo, W, Ru, Rh or Ir, nor of an exchange between centres, a silylation, an addition to an oxo or a transfer of O.", "In 47 random cases with a rate, most of them small, a separate search from other random starts gave one over ten times higher in 1 (2%), by 300,000 times, and over ten times lower in 2.", "DFT refines only the potential's lowest saddle for a stage, unless that fails. "], "molecules": {"Ir(acac)(CO)": {"spin": "singlet", "charges_e": ["Ir +0.11"], "dipole_D": 4.44, "symmetry_number": 1}, "HBr": {"spin": "singlet", "reacting_bonds": ["Br–H 1.42 Å, order 0.99"], "charges_e": ["Br -0.10"], "dipole_D": 0.95, "symmetry_number": 1}, "IrH(acac)Br(CO)": {"spin": "singlet", "reacting_bonds": ["Ir–Br 2.42 Å, order 0.85", "Ir–H 1.53 Å, order 0.97"], "charges_e": ["Ir +0.25"], "dipole_D": 6.56, "symmetry_number": 1}}, "the_parted_bond_in_the_product": "Br–H 2.94 Å, order 0.03", "reaction_enthalpy_at_298_K_kJ_mol": {"ωB97M-V": -222.6, "PW6B95-D3(BJ)": -214.8, "PBE0-D3(BJ)": -224.5, "r²SCAN-D4": -229.0, "range": "14.2 kJ/mol, 6% of their mean size", "signs": "agree"}, "of_which_zero_point_kJ_mol": 9.0, "reaction_entropy_at_298_K_J_mol_K": -144.9, "ωB97M-V_reaction_free_energy_at_1_bar_kJ_mol": {"100 °C": -168.1, "200 °C": -153.0, "300 °C": -138.1, "400 °C": -123.1}, "paths": [{"whole_spin": "singlet", "tries": 80, "path": "The lowest found. A lower one may exist.", "stages": [{"no_barrier": "On the potential the free reactants can fall together into the product with no barrier. ωB97X-D3(BJ) single points at 23 places on that approach, from +3 to -248 kJ/mol over those molecules in their lowest spins, show none over 4 kJ/mol, though one between two of them wouldn't show, and that functional and basis tend to bind more than ωB97M-V does."}], "lowest_complexes_found": [{"what": "the reactants' complex", "enthalpy_over_the_free_reactants_at_298_K_kJ_mol": {"ωB97M-V": -104.9, "PW6B95-D3(BJ)": -103.0, "PBE0-D3(BJ)": -108.6, "r²SCAN-D4": -105.0, "range": "5.6 kJ/mol, 5% of their mean size", "signs": "agree"}, "entropy_at_298_K_J_mol_K": -142.3, "parting": ["Br–H 1.43 Å, order 0.93"], "forming": ["Ir–Br 2.45 Å, order 0.54", "Ir–H 2.93 Å, order 0.00"], "charge_on_the_first_reactants_atoms_e": -0.25}]}], "rates": {"no_saddle": "The methods enter only by the reaction's free energy, so their agreement says nothing of the rate's error.", "°C": [100, 200, 300, 400], "log10_rate_constant_cm3_per_molecule_and_s": {"hard spheres": [-9.6, -9.5, -9.5, -9.4]}, "ωB97M-V_log10_chance_per_collision": [0.0, 0.0, 0.0, 0.0], "ωB97M-V_limited_at_300_°C_by": "the reactants' meeting, so this is only a ceiling, and the need to line up can make the real rate far lower"}, "doubts": ["A single product has to lose its energy in collisions, so at a reactor's low pressure the rate can be far lower, or the product may fall apart in another way."], "run_times": ["search over shapes, conformers and spins, with the learned potential OrbMol-v2, 3 runs (2 to 19 atoms): 14 to 129 s each on 4 vCPUs (AMD EPYC).", "ωB97X-D3(BJ) relaxations and vibrations, and single points in four functionals, in PySCF (17 atoms): 4,318 s on 8 vCPUs (AMD EPYC).", "ωB97X-D3(BJ) relaxations and vibrations, and single points in four functionals, in PySCF (2 atoms): 10 s on 4 vCPUs (AMD EPYC).", "ωB97X-D3(BJ) relaxations and vibrations, and single points in four functionals, in PySCF (19 atoms): 1,852 s on 16 vCPUs (AMD EPYC).", "search for a reaction's path, with the learned potential OrbMol-v2 (19 atoms): 520 s on 16 vCPUs (AMD EPYC).", "ωB97X-D3(BJ) single points along a path, in PySCF (19 atoms): 1,278 s on 16 vCPUs (AMD EPYC).", "ωB97X-D3(BJ) relaxation of a complex, its vibrations, and single points in four functionals, in PySCF (19 atoms): 1,967 s on 16 vCPUs (AMD EPYC)."]}